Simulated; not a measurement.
{"film": "amorphous In–Ga–Zn oxide (In:Ga:Zn = 2:2:1)", "defect": "an added N₂ molecule", "series": "N₂ molecules in amorphous In–Ga–Zn oxide (In:Ga:Zn = 2:2:1), from site to site", "method": "Plane-wave PAW DFT in our DFT code, at the one k-point (¼, ¼, ¼) and at the film's own fixed lattice. r²SCAN found the structures, with the middle of a smooth cutoff at 330 eV in the searches and then at 540 eV. HSE06, DD-PBE0 and HISS are single points at those structures, at 510 eV. DD-PBE0 has 1/ε∞ = 0.278 of exact exchange, by the film's calculated ε∞, and HISS is a double range-separated hybrid. An even number of electrons was relaxed without spin, and then tested for a lower magnetic state in r²SCAN, but not in the hybrids. \"HSE06, relaxed\" is no single point, but has each structure converged again in HSE06. At each charge DFT relaxed starting structures about the site. Where a first round of those gave a form of the wanted sort, with an even number of electrons, a learned potential proposed more. The lowest form of that sort was taken, which needn't be the lowest in the cell. Where hops were searched, it then settled, step by step, into any lower minimum that it reaches with its charge kept, either over less than 0.2 eV or, if that minimum is no hop away, by a way no higher than its lowest hop. The film wasn't annealed about it. Only whole, neutral N₂ was searched. The first starts lay within about 3.5 Å of the chosen O, and were followed wherever they relaxed to. No dispersion correction was added, which would lower a molecule's energy in the film. Its turning and rattling are treated as harmonic vibrations, which is crude in a wide void. A hop moves the defect by over 1.5 Å, or changes which anions are bonded to each other. It keeps its charge all the way, and in r²SCAN has a barrier back of at least 0.15 eV. Ways on which the charge leaves for a band weren't aimed at, and don't count. A hop may only cross the void that it's in, and leaving that can take several times as much, so the lowest doesn't show how mobile it is. It starts beside its cell's widest void, so the barriers to leaving that are probably higher than those between narrower places. A hop's barrier is r²SCAN's highest saddle over the start, with no zero-point energy or correction for images. Where it has several, those within 0.1 eV of that one were tested too, and some lower ones, as where its prefactor is large. Its rate adds the waiting time over any of them that lengthens the wait by a quarter or more in some method. An untested one may still be the slowest. A rate is along that one way, and counts no time in any minimum but the start. A hop's end may fall further. A single hop may be undone, so these aren't the activation energies of diffusion. Climbing-image nudged elastic bands (NEBs) ran towards the likeliest neighbouring minima. A saddle was sought at each hump, and any that converged was relaxed down both sides, until saddles, or NEBs with no hump, joined the two ends, or a few rounds had run. The lowest hops found are given, with each sort of end in turn. Rates are from harmonic transition-state theory with quantum modes and no thermal expansion, times Skodje and Truhlar's tunnelling factor for a parabolic barrier. A prefactor is one saddle's rate divided by exp(−barrier/kT), so it includes the zero-point energy, which the barrier leaves out. Every method's rate has r²SCAN's prefactor, in which any other mode within 15 cm⁻¹ of zero counts as 15. The modes are the whole cell's, at the lower cutoff. Structures and charges are r²SCAN's. A way that was still unjoined after a few rounds of NEBs was dropped, unless those put it under every joined hop, in which case more were run. In, Ga and Zn count as bonded to O, F or N within 2.65, 2.35 and 2.5 Å, and to Cl within 0.35 more. Two anions are bonded within 2.1 Å, or 2.3 with Cl. A metal's count of O leaves out an added O₂. Its bond to O is broken or made if it passes that length by 0.15 Å on both sides.", "film's_making": "The film is modelled by 8 cubic, periodic and stoichiometric cells of 168 atoms, with no surface and no hydrogen of their own. A learned potential cooled each from a melt, at 10 K/ps from 1,900 to 700 K, at no pressure. r²SCAN relaxed the cells to zero pressure, though a cube keeps a shear stress of about 1 GPa, and aged them: it put a vacancy (neutral, and +2) or a proton at each O, or a hydride beside each metal atom, relaxed, undid that and relaxed again, and kept any form that was over 0.04 eV lower with no O–O or metal–metal bond. A wider search can still find lower ones. A sputtered or ALD film isn't made so, and its structure may differ.", "known_errors": "At 14 sites of seven such defects in two compositions, r²SCAN's search was repeated with about twice the starts and paths. Two, of F and Cl in an O's place, found lower starts and hadn't ended. Of the others' 14 lowest barriers, eight stayed within 0.05 eV, and six fell, by 3 to 23%, so a lower hop is often missed. Converged again in cells four times as large, in r²SCAN at the lower cutoff, 13 barriers moved by 0.06 eV (root mean square; 4% of their mean), and one of them by about 20%. Another, which moves 26 atoms, didn't converge there. At the same structures, 94 r²SCAN barriers, none of them O₂'s, differed in VASP by 0.05 eV (root mean square; 4% of their mean), and the oxide ion's by 9%. Against the RPA at the same structures, 131 barriers of F, Cl, N₂ and the oxide ion differed by 8% in r²SCAN, 4% in HSE06, 5% in DD-PBE0 and 14% in HISS (root mean squares, over their mean of 1.3 eV). These defects' prefactors weren't tested, and nor was the harmonic approximation.", "lab_check": "We know of no measured barrier or rate that is surely this defect's, so these values are unchecked.", "cell": {"atoms": "In28 Ga28 Zn14 O98", "side_Å": 13.07, "film's_density_g/cm³": 5.88}, "site": "cell 4, site 149, an O that was chosen beside its cell's widest void", "charges": [{"charge": "0", "start": {"it_is": "an N₂ molecule", "bonds": ["N–N at 1.095 Å"], "its_anions": [{"atom": "N", "its_metals_(and_how_many_O_each_has)": "none", "Bader_charge_e": -0.06}, {"atom": "N", "its_metals_(and_how_many_O_each_has)": "none", "Bader_charge_e": 0.0}]}, "search": "12 relaxations at neighbouring places, 13 NEBs and 7 saddles, some of which may be the same", "hops": [{"hop": "N₂ moves to another place", "its_move_Å": 5.48, "saddles_on_the_way": 1, "film's_change": {"furthest_move": "N by 5.59 Å", "move_over_0.5_Å": "2 N"}, "saddle": {"its_unstable_mode_moves_most": "N", "bonds": ["N–N at 1.103 Å"], "its_anions": [{"atom": "N", "its_metals_(and_how_many_O_each_has)": "none", "Bader_charge_e": -0.11}, {"atom": "N", "its_metals_(and_how_many_O_each_has)": "none", "Bader_charge_e": -0.01}], "atoms_within_3.5_Å_of_the_moving_N_xyz": "N 0.00 0.00 0.00; N -0.41 -0.15 -1.01; O 0.88 2.32 -0.06; O -1.66 -1.68 0.82; Ga -0.07 -2.58 0.42; Ga 2.24 -1.02 -1.21; O 2.77 0.01 0.15; O -2.26 1.38 -0.84; In -2.63 0.29 0.87; O 1.04 -2.43 -1.05; O 1.58 0.27 -2.44; Zn -0.92 2.77 -0.71; Ga 1.64 1.93 -1.75", "imaginary_wavenumber_cm⁻¹": 74}, "end": {"it_is": "an N₂ molecule", "bonds": ["N–N at 1.094 Å"], "its_anions": [{"atom": "N", "its_metals_(and_how_many_O_each_has)": "none", "Bader_charge_e": -0.06}, {"atom": "N", "its_metals_(and_how_many_O_each_has)": "none", "Bader_charge_e": -0.02}]}, "end_over_the_start_eV": {"r²SCAN": 0.36, "HSE06": 0.4, "DD-PBE0": 0.39, "HISS": 0.39, "HSE06, relaxed": 0.39}, "barrier_eV": {"r²SCAN": 1.81, "HSE06": 1.87, "DD-PBE0": 1.86, "HISS": 1.88, "HSE06, relaxed": 1.88}, "barrier's_range_across_methods": {"eV": 0.07, "percent_of_their_mean": 4}, "zero-point_change_eV": 0.03, "rates": {"100 °C": {"prefactor_THz": 0.19, "log10_of_the_rate_per_second": {"r²SCAN": -13.2, "HSE06": -14.0, "DD-PBE0": -13.9, "HISS": -14.1, "HSE06, relaxed": -14.1}, "range_in_decades": 0.9}, "250 °C": {"prefactor_THz": 0.2, "log10_of_the_rate_per_second": {"r²SCAN": -6.2, "HSE06": -6.8, "DD-PBE0": -6.7, "HISS": -6.8, "HSE06, relaxed": -6.8}, "range_in_decades": 0.6}, "400 °C": {"prefactor_THz": 0.2, "log10_of_the_rate_per_second": {"r²SCAN": -2.3, "HSE06": -2.7, "DD-PBE0": -2.7, "HISS": -2.8, "HSE06, relaxed": -2.7}, "range_in_decades": 0.5}}}], "barriers_of_the_other_hops_that_were_found,_in_r²SCAN_at_the_lower_cutoff_eV": [3.29, 3.77]}], "note_on_the_runs": "A run of rough relaxations has up to four, with the time of all and the steps of the longest.", "run_times": ["rough r²SCAN relaxations of a search, in our DFT code, 3 runs (170 atoms): 503 to 1,208 s each on 4 vCPUs (AMD EPYC).", "rough r²SCAN bands, with their saddles and descents, in our DFT code, 13 runs (170 atoms): 241 to 6,701 s each on 4 vCPUs (AMD EPYC, Intel Xeon).", "r²SCAN saddle search and single point, in our DFT code (170 atoms): 482 s on 8 vCPUs (Intel Xeon).", "single points in HSE06, DD-PBE0, HISS, with the search for lower states, in our DFT code, 2 runs (170 atoms): 684 to 1,108 s each on 16 vCPUs (AMD EPYC).", "HSE06 saddle search and single point, in our DFT code (170 atoms): 1,086 s on 16 vCPUs (AMD EPYC).", "r²SCAN relaxation and single point, in our DFT code (170 atoms): 310 s on 8 vCPUs (Intel Xeon).", "HSE06 relaxation and single point, in our DFT code (170 atoms): 451 s on 16 vCPUs (AMD EPYC).", "the whole cell's rough r²SCAN force constants, by finite differences, in our DFT code, 2 runs (170 atoms): 11,867 to 12,956 s each on 4 vCPUs (AMD EPYC)."]}